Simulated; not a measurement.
{"formula": "Na3Al2As3", "space_group": "Cmcm", "property": "Bader charges", "method": {"name": "r²SCAN, with Bader's analysis of the density", "program": "our DFT code", "known_error": "In our tests on over 100 crystals, our DFT code's and VASP's mean charges of an element differed by 0.01 e in the median, and by about 0.3 e at most, in perchlorates, where our DFT code's match a calculation with all the electrons."}, "notes": ["Sites are numbered by element in the order of the structure's list, and are given only where an element's atoms differ by 0.05 e or more.", "A Bader charge is not an oxidation state: in a salt it's usually smaller, and in an alloy it also counts how the atoms share the space.", "Our own script averages the atoms' charges, and gives any maximum of the density on a bond between two like atoms of a non-metal or metalloid to those atoms.", "The remaining notes are on the crystal's structure and ground state.", "The gap in r²SCAN is typically 20 to 30% too narrow, by our tests."], "values": {"mean_charges_e": {"Na": 0.84, "Al": 2.0, "As": -2.17}, "charges_of_unlike_sites_e": {"As1": -2.25, "As2": -2.13}, "mean_basin_volumes_Å3": {"Na": 10.7, "Al": 7.5, "As": 46.6}}, "structure": {"cell": {"a": 17.953, "b": 6.938, "c": 6.002}, "sites": [["Na", "4c", 0, 0.1229, 0.25], ["Na", "8g", 0.1865, 0.8502, 0.25], ["Al", "8e", 0.4131, 0, 0], ["As", "4c", 0, 0.6987, 0.25], ["As", "8g", 0.152, 0.2827, 0.25]], "relaxed_in": "r²SCAN", "starting_structure": "a guess, made by putting other elements into another crystal's structure, and relaxing or resizing it with learned potentials"}, "ground_state": {"method": "r²SCAN", "program": "our DFT code", "energy_above_hull_meV_per_atom": 0, "magnetic_order": "none"}, "run_times": {"this_property": ["Our DFT code, r²SCAN single point with Bader charges (16 atoms, 120 k-points): 41 s on 4 vCPUs (Intel Xeon)."]}}